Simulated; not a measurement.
{"formula": "Na5EuTaP4", "space_group": "Cc", "property": "orbital make-up of the electronic states", "method": {"name": "r²SCAN, with Löwdin's projections of the states", "program": "our DFT code", "known_error": "In our tests on 61 crystals, our DFT code and VASP agreed within 0.05 eV on a centre and 1 point on a share nine times in ten, but another choice of orbitals often changes a share by 10 to 60% of itself, and typically moves a centre by 0.1 eV, or by 0.3 for an early metal's d and 0.7 for a metal's p."}, "notes": ["Our DFT code projects the states on free atoms' orbitals, made orthogonal by Löwdin's method, and our own script averages over energy, so counts and shares are approximate.", "A shell's centre is the mean energy of the middle 80% of its filled states, over all its element's atoms, and its marks are the means around their 10% and 90% points. Its count includes its share of the bonds, so a formally empty shell has one too.", "The shares of the highest filled and the lowest empty state are means over any states that are degenerate with them. Those within 0.3 eV can differ, since a flatter band nearby can outweigh that state.", "The rest of the states lies in shells that aren't named, such as most elements' outer s, or in no orbital, as between the atoms. Most metals' empty p shells aren't projected on, so their neighbours' counts and shares take in part of that weight.", "The d shell of Eu is wide enough to take in part of the neighbours' states, so its weight in the filled states can be too high.", "These states are calculated without spin–orbit coupling, which would split Eu 4f and Ta 5d, and could mix or swap the make-up of the band edges.", "The remaining notes are on the crystal's structure and ground state.", "r²SCAN can make the volume of a compound of divalent Eu 5% too small.", "r²SCAN puts europium's filled 4f states too high, so the real gap may be much wider than r²SCAN's.", "The ground state's two gaps alone don't show whether spin–orbit coupling has inverted the bands.", "With spin–orbit coupling a gap in r²SCAN is usually too narrow, unless the bands are inverted, so it needn't be nearer the real one than the gap without.", "r²SCAN can choose the wrong magnetic order, or give one to a crystal that really has none."], "caution": "The crystal's structure or ground state is in some doubt; see the notes after the results.", "structure": {"cell": {"a": 9.246, "b": 16.066, "c": 7.271, "beta": 90.98}, "sites": [["Na", "4a", 0, 0.0338, 0], ["Na", "4a", 0.0109, 0.3609, 0.3352], ["Na", "4a", 0.2276, 0.4308, 0.8087], ["Na", "4a", 0.2881, 0.0704, 0.3474], ["Na", "4a", 0.3023, 0.2669, 0.4995], ["Eu", "4a", 0.2086, 0.2357, 0.0064], ["Ta", "4a", 0.0075, 0.165, 0.6107], ["P", "4a", 0.0024, 0.3064, 0.7203], ["P", "4a", 0.0077, 0.1708, 0.2826], ["P", "4a", 0.2174, 0.0975, 0.7303], ["P", "4a", 0.2901, 0.4023, 0.2017]], "relaxed_in": "r²SCAN", "starting_structure": "a guess, made by putting other elements into another crystal's structure, and relaxing or resizing it with learned potentials"}, "values": {"filled_shells": {"Eu 5d": {"electrons_per_atom": 1.6, "centre_eV": null, "lower_mark_eV": null, "upper_mark_eV": -1.5}, "Eu 4f": {"electrons_per_atom": 6.9, "centre_eV": -0.11, "lower_mark_eV": -0.2, "upper_mark_eV": 0.0}, "Ta 5d": {"electrons_per_atom": 3.9, "centre_eV": null, "lower_mark_eV": null, "upper_mark_eV": -2.4}, "P 3p": {"electrons_per_atom": 4.2, "centre_eV": -2.56, "lower_mark_eV": -3.8, "upper_mark_eV": -1.4}}, "shares_within_0.3_eV_of_the_valence_band_top_percent": {"Eu 4f": 96, "P 3p": 2, "Ta 5d": 1, "Eu 5d": 1, "the rest": 1}, "shares_within_0.3_eV_of_the_conduction_band_bottom_percent": {"Eu 5d": 41, "Ta 5d": 23, "P 3p": 13, "Eu 4f": 11, "the rest": 12}, "shares_of_the_highest_filled_state_percent": {"Eu 4f": 92, "P 3p": 6, "the rest": 1}, "shares_of_the_lowest_empty_state_percent": {"Eu 5d": 41, "Ta 5d": 20, "Eu 4f": 17, "P 3p": 9, "the rest": 12}, "other_spins_edge_below_the_valence_band_top_eV": 1.19, "other_spins_edge_above_the_conduction_band_bottom_eV": 0.26, "top_and_bottom_have_opposite_spins": false}, "ground_state": {"method": "r²SCAN", "program": "our DFT code", "energy_above_hull_meV_per_atom": 0, "magnetic_order": "ferromagnetic", "kind_of_order_is_decided_in_this_method": false}, "notes_on_the_results": {"notes": ["Part of Eu 5d lies far down, among the s bands, which pull its lower mark down to −10.0 eV, and can pull its centre too, which comes out at −3.85 eV, so neither is given as a value.", "Part of Ta 5d lies far down, among the s bands, which pull its lower mark down to −7.3 eV, and can pull its centre too, which comes out at −3.24 eV, so neither is given as a value.", "Energies are from the valence-band top, and states are counted down to −12 eV, or −17 for Eu 5d, Ta 5d and P 3p. A shell may have gaps between its marks, so its centre is a mean and needn't be a level. Weight in a distant band can pull a mark far out, and the centre too.", "The remaining notes are on the crystal's structure and ground state.", "The magnetic order is undecided, since the lowest states are too close to rank with confidence.", "The gap depends on the order: in r²SCAN and on the same k-points, another state, with opposed spins and no net moment, has a gap that is 0.06 eV wider."]}, "run_times": {"this_property": ["Our DFT code, r²SCAN single point with density of states (22 atoms, 4×4×4 k-mesh, 392-point k-mesh for the density of states, spin-polarised): 6.4 min on 16 vCPUs (Intel Xeon)."]}}